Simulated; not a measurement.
{"formula": "BaCaZnAs2", "space_group": "Cmc2_1", "property": "phonon spectrum", "method": {"name": "harmonic phonons by finite displacements in r²SCAN+rVV10", "program": "The DFT code for the forces and phonopy 4.13 for the interpolation, with our own scripts for the force constants and sums", "known_error": "In our tests of r²SCAN on insulators without moments, the highest optical frequency at Γ, without any longitudinal shift, was typically 1.3% from the measured one (91 crystals) and the entropy at 298 K 1.2% (62), with nine in ten within about 6 and 4%, but one soft polar mode was 30% too low."}, "notes": ["The force constants are from frozen waves at 6 distinct wavevectors, on a superlattice that is at least 8 Å across.", "The LO–TO splitting is from Born charges and ε∞ found by perturbation theory with r²SCAN.", "On a superlattice under 10 Å across the displacements may be off by 5% or more, since it has few of the long waves on which they rest.", "The sums over the modes are given whether or not the crystal survives to each temperature, and leave out anharmonicity and thermal expansion.", "An instability between the calculated wavevectors could be missed, as could a weak one to a uniform strain.", "The Debye temperature is that of a Debye spectrum with the same mean frequency, and can lie far from the usual one, which rests on the sound waves.", "The dispersion's lines are in the reciprocal axes of the conventional cell, and run from Γ up to the wave that doubles the primitive cell. A point with * is interpolated, which is least sure for the lowest branches, and can make a real mode imaginary. At ζ = 0 the longitudinal modes have their shift for that direction. On a superlattice under 10 Å across, a low mode with * can be off by half or more, as one was in our test of HfVGe.", "Wavevectors q are in the reciprocal axes of the conventional cell. After ≡ comes the shortest equivalent one."], "caution": "The crystal's structure or ground state is in some doubt; see the notes after the results.", "values": {"has_imaginary_modes": false, "highest_frequency_cm-1": 255, "optical_frequencies_at_gamma_cm-1": [65, 65, 76, 77, 80, 96, 98, 103, 111, 116, 117, 128, 130, 144, 154, 161, 163, 168, 172, 172, 183, 194, 196, 210, 214, 215, 255], "frequencies_at_zone_boundary_cm-1": {"q = (1, 0, 0) ≡ (0, 1, 0)": [36, 47, 53, 54, 69, 69, 82, 87, 90, 99, 101, 107, 112, 119, 125, 130, 143, 158, 164, 169, 172, 174, 180, 184, 194, 197, 214, 219, 228, 251], "q = (1, 0, 1/2) ≡ (0, 1, 1/2)": [43, 43, 60, 60, 78, 78, 86, 86, 100, 100, 102, 102, 123, 123, 124, 124, 138, 138, 163, 163, 177, 177, 182, 182, 204, 204, 213, 213, 237, 237], "q = (0, 0, 1/2)": [44, 44, 51, 51, 60, 60, 89, 89, 92, 92, 120, 120, 123, 123, 124, 124, 138, 138, 167, 167, 170, 170, 182, 182, 204, 204, 212, 212, 240, 240], "q = (1/2, 1/2, 1/2)": [49, 49, 82, 82, 83, 83, 91, 91, 103, 103, 111, 111, 138, 138, 146, 146, 152, 152, 155, 155, 166, 166, 181, 181, 204, 204, 216, 216, 220, 220], "q = (1/2, 1/2, 0)": [63, 65, 71, 78, 88, 89, 90, 94, 104, 105, 107, 116, 122, 131, 135, 141, 148, 152, 155, 155, 165, 176, 178, 180, 184, 200, 212, 216, 234, 241]}, "dispersion_cm-1": {"(ζ, 0, 0)": {"ζ = 0": [0, 0, 0, 65, 65, 76, 77, 82, 97, 98, 103, 111, 116, 117, 128, 130, 144, 154, 161, 163, 168, 172, 172, 194, 196, 203, 210, 215, 240, 255], "ζ = 1/2*": [63, 65, 74, 75, 85, 89, 91, 95, 102, 107, 111, 115, 119, 130, 135, 143, 149, 150, 155, 155, 165, 175, 178, 180, 185, 200, 212, 216, 234, 241], "ζ = 1": [36, 47, 53, 54, 69, 69, 82, 87, 90, 99, 101, 107, 112, 119, 125, 130, 143, 158, 164, 169, 172, 174, 180, 184, 194, 197, 214, 219, 228, 251]}, "(0, ζ, 0)": {"ζ = 0": [0, 0, 0, 65, 65, 76, 78, 80, 97, 98, 103, 111, 117, 124, 128, 141, 144, 154, 161, 163, 168, 172, 183, 185, 194, 196, 214, 215, 230, 255], "ζ = 1/2*": [21, 29, 41, 59, 66, 73, 76, 86, 96, 100, 102, 111, 117, 118, 124, 135, 144, 156, 163, 169, 169, 172, 182, 183, 194, 196, 214, 217, 229, 253], "ζ = 1": [36, 47, 53, 54, 69, 69, 82, 87, 90, 99, 101, 107, 112, 119, 125, 130, 143, 158, 164, 169, 172, 174, 180, 184, 194, 197, 214, 219, 228, 251]}, "(0, 0, ζ)": {"ζ = 0": [0, 0, 0, 65, 67, 76, 77, 80, 97, 98, 106, 115, 116, 117, 128, 130, 144, 161, 163, 168, 168, 172, 172, 183, 194, 210, 214, 214, 226, 255], "ζ = 1/4*": [25, 30, 37, 62, 67, 69, 75, 84, 96, 97, 109, 117, 118, 120, 130, 133, 135, 150, 165, 168, 170, 171, 178, 183, 197, 211, 212, 213, 230, 250], "ζ = 1/2": [44, 44, 51, 51, 60, 60, 89, 89, 92, 92, 120, 120, 123, 123, 124, 124, 138, 138, 167, 167, 170, 170, 182, 182, 204, 204, 212, 212, 240, 240]}}, "density_of_states": {"bin_width_cm-1": 20, "percent_of_modes": [0, 2, 6, 9, 12, 13, 11, 11, 10, 9, 10, 5, 2]}, "mean_frequency_cm-1": 137, "mean_frequency_by_element_cm-1": {"Ba": 84, "Ca": 187, "Zn": 128, "As": 144}, "debye_temperature_of_the_mean_frequency_K": 263, "widest_gap_cm-1": 0, "zero_point_energy_meV_per_atom": 25.5, "vibrational_free_energy_meV_per_atom": {"50 K": 25, "100 K": 20, "200 K": -3, "298 K": -37, "600 K": -186, "1000 K": -443}, "vibrational_entropy_J_per_K_mol_atoms": {"50 K": 4.8, "100 K": 14.4, "200 K": 28.7, "298 K": 38.1, "600 K": 55.2, "1000 K": 67.8}, "isochoric_heat_capacity_J_per_K_mol_atoms": {"50 K": 9.3, "100 K": 18.0, "200 K": 22.8, "298 K": 23.9, "600 K": 24.7, "1000 K": 24.8}, "isochoric_specific_heat_at_298_K_J_per_g_K": 0.305, "mean_on_site_force_constant_N_per_m": {"Ba": 66, "Ca": 88, "Zn": 71, "As": 99}, "rms_displacement_along_one_axis_at_298_K_Å": {"Ba": 0.108, "Ca": 0.097, "Zn": 0.107, "As": 0.092}, "rms_displacement_along_one_axis_at_0_K_Å": {"Ba": 0.041, "Ca": 0.051, "Zn": 0.048, "As": 0.043}, "rms_displacement_by_axis_at_298_K_Å": {"Ba": {"a": 0.098, "b": 0.096, "c": 0.127}, "Ca": {"a": 0.094, "b": 0.108, "c": 0.089}, "Zn": {"a": 0.094, "b": 0.102, "c": 0.122}, "As": {"a": 0.083, "b": 0.089, "c": 0.102}}}, "structure": {"cell": {"a": 4.327, "b": 17.239, "c": 7.05}, "sites": [["Ba", "4a", 0, 0.2016, 0], ["Ca", "4a", 0, 0.023, 0.2969], ["Zn", "4a", 0, 0.4111, 0.1373], ["As", "4a", 0, 0.1578, 0.5457], ["As", "4a", 0, 0.4442, 0.5086]], "relaxed_in": "r²SCAN+rVV10", "starting_structure": "a guess, made by putting other elements into another crystal's structure, and relaxing or resizing it with learned potentials"}, "ground_state": {"method": "r²SCAN+rVV10", "program": "dft", "energy_above_hull_meV_per_atom": 0, "magnetic_order": "none"}, "notes_on_the_results": {"notes": ["The optical frequencies at Γ are without the shift of the longitudinal modes, which takes none above the highest.", "The zone's boundary is listed only where a wave doubles the cell. The softest mode there has 49% of its kinetic energy on As, 28% on Zn and 15% on Ca, and moves the atoms mostly along c.", "The spectrum has no gap wider than 6 cm⁻¹.", "The remaining notes are on the crystal's structure and ground state.", "At its size, the gap in r²SCAN+rVV10 is typically 20 to 40% too narrow, by our tests, and can be under half the real one."]}, "run_times": {"this_property": ["r²SCAN+rVV10 single point, 81 runs: from 18 s (10 atoms, 256 k-points) to 1.8 min (20 atoms, 128 k-points) on 16 vCPUs, summing to 51 min.", "r²SCAN DFPT permittivity and Born charges with their ground state (10 atoms, 120 k-points, further k-points of its own for the field's response): 68 s on 16 vCPUs (AMD EPYC).", "phonopy, phonon spectrum and thermal properties from given force constants (10 atoms): 3 s on 4 vCPUs (AMD EPYC).", "phonopy, phonon density of states from given force constants (10 atoms): 2 s on 4 vCPUs (AMD EPYC).", "phonopy, phonon dispersion from given force constants (10 atoms): 2 s on 4 vCPUs (AMD EPYC).", "Together these used 14 vCPU-hours."]}}